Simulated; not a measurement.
{"property": "local vibrational modes of a defect", "host": "Hf₀.₅Zr₀.₅O₂ in hafnia's polar orthorhombic form, with Hf and Zr in alternate (001) planes", "formula": "HfZrO4", "defect": "La on a site of Hf paired with N on a site of O", "symbol": "La_Hf–N_O", "charge": "+2", "space_group_of_the_host": "Pc", "series": ["Local modes of N on a site of O paired with another defect, in Hf₀.₅Zr₀.₅O₂ in hafnia's polar orthorhombic form, with Hf and Zr in alternate (001) planes", "Local modes of La_Hf–N_O in Hf₀.₅Zr₀.₅O₂ in hafnia's polar orthorhombic form, with Hf and Zr in alternate (001) planes, by charge", "Local modes of La_Hf–N_O(+2) across hosts"], "method": "Every value is calculated by DFT, and not measured, in the plane-wave PAW program VASP 6.6.1, and is in the meta-GGA r²SCAN unless it's under another method's name. The cell has 96 sites, on the lattice of r²SCAN in our DFT code, with one mean-value k-point, a cutoff of 500 eV and the PAW files Hf_sv_GW, La_GW, N_GW_new, O_GW_new and Zr_sv_GW. Its charge has a uniform background, and its forces no correction for that. Each run began with a rough one in PBEsol, from neutral atoms, whose mismatch in charge can set off a BRMIX warning there. The form and spin that it starts from were the lowest at this charge in HSE06, in a search of many sites, shapes and spins in our DFT code, on an earlier build, in which this charge is stable for some Fermi levels. That leaves out states whose carrier spreads into the host's bands. Such a search misses a lower form in about 4% of cases. r²SCAN relaxed that start, and moved the light atom (N#1) by ±0.02 Å along three axes. The other force constants began as the perfect supercell's in r²SCAN, with guessed springs for new bonds. Those that a local mode needs were then calculated, by further moves along it, until at least 95% of it lay along calculated moves. That analysis is by our own code. To compare methods, the screened hybrid HSE06 and the GGAs PBEsol and RPBE were each set to relax the defect in that cell, and to move it there along the highest of those modes, up to three (only the highest of a degenerate set), allowing for a small change in their shape. All keep that one lattice. Each method's own would change its values. There is no dispersion term, spin–orbit coupling, temperature or zero-point expansion of the lattice.", "lab_check": "For modes of heavier atoms, r²SCAN passed a check against 45 measured lines in semiconductors, with none in an oxide. It found no mode for one. Its harmonic values of the rest were 2.0% off on average and 9% at worst, and its changes between defects in one host were 8% off, with the right sign in 269 of the 270 that were over 3%. HSE06 was about 2% off, and PBEsol and RPBE 3 to 4% too low. Over both H and heavier atoms, 45 isotope shifts were 4.6% off. Most of the measured lines were read in abstracts, reviews and tables, and no mode in a gap of the host's bands was among them.", "known_error": "In 95 defects in oxides, nitrides and other crystals with wide gaps, a cell of about twice this size changed local modes by 0.5% on average and 2.6% at most, but for one that relaxed otherwise. A 2×2×2 k-mesh changed those of about 120 defects by 0.2% on average and 3% at most. Harder PAW files at 950 eV changed 115 defects' modes by 0.5% on average and 7% at most. Moving every atom changed three defects' by at most 0.2%. A mode near a band's edge can count as local in one cell and not in another, and one can be missed if it's weakly localised, above all in a gap, or if it lies mostly on a displaced neighbour. Under 1,000 cm⁻¹ HSE06's values, which come from its forces, are now and then rough. ", "definitions": "A local mode here lies outside the perfect crystal's phonon bands (over 1% above their top, or in a gap and 2.5% clear of them), and has at least 30% of its kinetic energy on the light atoms and their neighbours. The defect's other atoms may have modes of their own, which are given apart, and only where they were calculated and lie over 2% above the bands. The point group is that of the atoms within about 3 Å of the defect, to 0.05 Å. Modes that it makes degenerate are given as one, at their mean, since the cell's shape and its k-points can split them, and can lower the point group too. Wavenumbers are harmonic unless they're called anharmonic, and are for each element's commonest isotope. Whether a mode shows in infrared absorption or Raman scattering isn't calculated. A light atom's force constants and own wavenumbers are with every other atom held, along its three principal axes, and aren't lines of a spectrum. Its quartiles are those of the wavenumbers among which its kinetic energy along that axis is shared once all atoms move. Inside the host's bands these are rough, since they rest mostly on the perfect crystal's force constants, and are no sharp lines. A small v is a vacancy.", "notes": ["HSE06 has no value for a mode that may mix strongly with others in that method, or that it found unstable.", "PBEsol has no value for a mode that may mix strongly with others in that method, or that it found unstable."], "structure_in_r²SCAN": {"shape": "One N lies between the sites, with 2 O at 1.44 to 1.45 Å, 1 Hf at 2.14 Å, 1 Zr at 2.24 Å and 1 La at 2.77 Å. One La lies on a 7-fold site of Hf, with 7 O at 2.26 to 2.74 Å and 1 N at 2.77 Å. A 4-fold site of O is empty, 1.59 Å from the N and 1.86 Å from the La. Those two atoms are 2.77 Å apart. Of the host's other atoms, these have drawn together: Zr–O from 3.23 to 2.39 Å.", "point_group": "C1", "atoms_Å": {"N#1": "0.000 0.000 0.000", "O#2": "-0.821 -0.739 0.921", "O#3": "0.190 -0.847 -1.156", "Hf#4": "-1.833 0.129 -1.089", "Zr#5": "1.182 -0.102 1.899", "La#6": "0.979 2.476 -0.755", "O#7": "2.948 3.542 3.560", "O#8": "-2.425 -1.610 -1.776"}, "largest_force_left_eV/Å": 0.006}, "electrons_in_r²SCAN": {"net_spin_μB": 0, "least_gap_within_one_spin_at_the_k_point_eV": 3.98, "energies_of_other_net_spins_above_it_unrelaxed_eV": {"2 μB": 3.9}}, "top_of_the_host's_phonon_bands_in_r²SCAN": "784 cm⁻¹, from the force constants of a perfect cell of 144 sites. Those lack the long-range field of the longest longitudinal optical waves, which may lie higher, or in a gap. Without that field a gap among the optical bands can also close, and a mode in it then isn't listed.", "local_modes": [{"r²SCAN_wavenumber_cm⁻¹": 967, "degeneracy": 1, "lies": "23% above the host's phonon bands", "shares_of_its_kinetic_energy": {"N#1": 0.55, "O#2": 0.26, "O#3": 0.18}, "moves_for_a_longest_of_1": {"N#1": "0.46 0.88 0.11", "O#2": "-0.33 -0.47 0.30", "O#3": "0.08 -0.46 -0.25", "O#8": "-0.01 -0.06 -0.02"}, "changes_of_bonds_with_those_moves": {"N#1–O#2": 1.26, "N#1–O#3": 1.03, "N#1–Hf#4": 0.41, "N#1–Zr#5": -0.32, "N#1–La#6": -0.93}, "isotopes_in_r²SCAN": [{"change": "¹⁵N in place of ¹⁴N at N#1", "wavenumber_cm⁻¹": 949, "shift_cm⁻¹": -17.7}], "by_method_cm⁻¹": {"r²SCAN": 967, "HSE06": 1021, "PBEsol": 956, "RPBE": 937}, "methods'_range_as_%_of_their_mean": 8.6}, {"r²SCAN_wavenumber_cm⁻¹": 797, "degeneracy": 1, "lies": "2% above the host's phonon bands, but so near them that the longest longitudinal optical waves, which the cell lacks, may reach it", "shares_of_its_kinetic_energy": {"N#1": 0.24, "O#8": 0.17, "O#7": 0.07, "O#2": 0.06, "O#3": 0.05}, "moves_for_a_longest_of_1": {"N#1": "-0.13 0.18 -0.97", "O#2": "-0.29 -0.31 0.22", "O#3": "-0.18 0.27 0.29", "Zr#5": "0.05 0.03 0.05", "O#7": "0.28 0.41 0.09", "O#8": "0.20 0.67 0.33"}, "changes_of_bonds_with_those_moves": {"N#1–O#2": 1.11, "N#1–O#3": -1.07, "N#1–Hf#4": -0.62, "N#1–Zr#5": 0.97, "N#1–La#6": -0.38}, "isotopes_in_r²SCAN": [{"change": "¹⁵N in place of ¹⁴N at N#1", "wavenumber_cm⁻¹": 793, "shift_cm⁻¹": -3.5}, {"change": "¹⁸O in place of ¹⁶O at O#8", "wavenumber_cm⁻¹": 793, "shift_cm⁻¹": -3.5}], "by_method_cm⁻¹": {"r²SCAN": 797, "RPBE": 781}, "methods'_range_as_%_of_their_mean": 1.9}], "light_atoms_in_r²SCAN": [{"atom": "N#1", "neighbours_Å": {"O#2": 1.439, "O#3": 1.445, "Hf#4": 2.136, "Zr#5": 2.239, "La#6": 2.768}, "principal_axes": [{"axis": "-0.58 -0.75 -0.32", "force_constant_eV/Å²": 31.8, "own_wavenumber_cm⁻¹": 786, "quartiles_cm⁻¹": [550, 970, 970]}, {"axis": "0.25 -0.53 0.81", "force_constant_eV/Å²": 24.0, "own_wavenumber_cm⁻¹": 682, "quartiles_cm⁻¹": [560, 740, 790]}, {"axis": "0.77 -0.39 -0.49", "force_constant_eV/Å²": 15.0, "own_wavenumber_cm⁻¹": 539, "quartiles_cm⁻¹": [330, 550, 660]}]}], "bonds_by_method_Å": {"mean from N#1 to O#2 and O#3": {"r²SCAN": 1.442, "HSE06": 1.42, "PBEsol": 1.434, "RPBE": 1.451}}, "host_crystal": {"primitive_cell_Å": ["0.0000 5.0511 0.0000", "-0.0077 0.0000 5.0781", "5.2654 0.0000 -0.0080"], "supercell_matrices": {"96 sites": [[0, 0, 2], [1, 2, 0], [-2, 0, 1]]}}, "run_times": ["r²SCAN relaxation, force constants and local modes, in VASP, in the small cell (96 atoms): 11,993 s on 16 vCPUs (AMD EPYC).", "another method's or cell's relaxation and displacements, in VASP, with no result as it passed its time limit: 43,204 s on 32 vCPUs (AMD EPYC).", "HSE06 relaxation and displacements, in VASP, in the small cell (96 atoms): 11,392 s on 60 vCPUs (AMD EPYC).", "PBEsol relaxation and displacements, in VASP, in the small cell (96 atoms): 2,367 s on 16 vCPUs (AMD EPYC).", "RPBE relaxation and displacements, in VASP, in the small cell (96 atoms): 2,007 s on 16 vCPUs (Intel Xeon).", "r²SCAN single point at another spin, in VASP, in the small cell (96 atoms): 538 s on 16 vCPUs (AMD EPYC)."]}